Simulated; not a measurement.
{"formula": "Y7AlS5", "space_group": "Cmcm", "property": "orbital make-up of the electronic states", "method": {"name": "r²SCAN, with Löwdin's projections of the states", "program": "our DFT code", "known_error": "In our tests on 61 crystals, our DFT code and VASP agreed within 0.05 eV on a centre and 1 point on a share nine times in ten, but another choice of orbitals often changes a share by 10 to 60% of itself, and typically moves a centre by 0.1 eV, or by 0.3 for an early metal's d and 0.7 for a metal's p."}, "notes": ["Our DFT code projects the states on free atoms' orbitals, made orthogonal by Löwdin's method, and our own script averages over energy, so counts and shares are approximate.", "A shell's centre is the mean energy of the middle 80% of its filled states, over all its element's atoms, and its marks are the means around their 10% and 90% points. Its count includes its share of the bonds, so a formally empty shell has one too.", "Energies are from the Fermi level, and states are counted down to −17 eV. A shell may have gaps between its marks, so its centre is a mean and needn't be a level. Weight in a distant band can pull a mark far out, and the centre too.", "Densities of states are of both spins, and are converged to about 5%, except beside narrow peaks and in dips. Those at the Fermi level are averaged over about 0.1 eV, so beside a steep edge they take in its tail.", "The rest of the states lies in shells that aren't named, such as most elements' outer s, or in no orbital, as between the atoms. Most metals' empty p shells aren't projected on, so their neighbours' counts and shares take in part of that weight.", "The d shell of Y is wide enough to take in part of the neighbours' states, so its weight in the filled states and at the Fermi level can be too high."], "structure": {"cell": {"a": 3.904, "b": 13.023, "c": 23.396}, "sites": [["Y", "4c", 0, 0.4795, 0.25], ["Y", "8f", 0, 0.0941, 0.6131], ["Y", "8f", 0, 0.1805, 0.1745], ["Y", "8f", 0, 0.363, 0.5358], ["Al", "4c", 0, 0.8046, 0.25], ["S", "4a", 0, 0, 0], ["S", "8f", 0, 0.2739, 0.0703], ["S", "8f", 0, 0.4542, 0.6395]], "relaxed_in": "r²SCAN", "starting_structure": "a guess, made by putting other elements into another crystal's structure, and relaxing or resizing it with learned potentials"}, "values": {"filled_shells": {"Y 4d": {"electrons_per_atom": 2.1, "centre_eV": null, "lower_mark_eV": null, "upper_mark_eV": -0.3}, "Al 3p": {"electrons_per_atom": 2.5, "centre_eV": -1.58, "lower_mark_eV": -2.8, "upper_mark_eV": -0.8}, "S 3p": {"electrons_per_atom": 4.6, "centre_eV": -5.39, "lower_mark_eV": -6.4, "upper_mark_eV": -4.6}}, "states_at_the_fermi_level_per_eV_per_atom": 0.54, "mean_states_per_eV_per_atom_in_ranges_from_the_fermi_level": {"−1.5 to 0 eV": 0.42, "−0.3 to 0 eV": 0.55, "0 to 0.3 eV": 0.63, "0 to 1.5 eV": 0.56}, "shares_at_the_fermi_level_percent": {"Y 4d": 83, "S 3p": 5, "Al 3p": 3, "the rest": 9}, "states_at_the_fermi_level_per_eV_per_atom_of_its_element": {"Y 4d": 0.84, "Al 3p": 0.22, "S 3p": 0.064}}, "ground_state": {"method": "r²SCAN", "program": "our DFT code", "energy_above_hull_meV_per_atom": 1, "magnetic_order": "none"}, "notes_on_the_results": {"notes": ["Part of Y 4d lies far down, among the s bands, which pull its lower mark down to −9.6 eV, and can pull its centre too, which comes out at −3.09 eV, so neither is given as a value.", "Within 1.5 eV of the Fermi level the density of states, per eV and atom and averaged over about 0.1 eV, is highest (0.85) at the upper end of that range. Within 1.5 eV of the Fermi level it is lowest (0.30) at −1.00 eV."]}, "run_times": {"this_property": ["Our DFT code, r²SCAN single point with density of states (26 atoms, 300 k-points, 972-point k-mesh for the density of states): 3.5 min on 16 vCPUs (Intel Xeon)."]}}